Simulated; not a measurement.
{"reaction": "Ir(EtCp)(CO)2 + SiH4 → Ir(SiH3)(CO)2 + EtCpH", "what": "Silylation in the gas: the SiH3 of SiH4 takes the place of EtCp on Ir, and that leaves with its H.", "abbreviations": {"EtCpH": "1-ethylcyclopentadiene, C7H10", "EtCp": "ethylcyclopentadienyl, C7H9"}, "about": "One reaction of two uncharged molecules in the gas. The first is a precursor for atomic layer or chemical vapour deposition, a fragment of one or the product of its earlier exchanges, and the other a co-reactant, etchant, by-product or radical that it may meet. Such reactions run where doses overlap, and are only analogues of those on a surface. The reaction was listed by rule, so the same pair may react faster in another way, and its molecules may never have been made. Each is taken as a monomer, though some, such as BH3 and many of Al's, dimerise. Formulas show which atoms are joined, and no multiple bonds.", "method": {"program": "PySCF 2.15.1, in Gaussian basis sets with density fitting. Elements beyond Kr have scalar-relativistic core potentials, and lighter ones no relativity.", "search": "The learned potential OrbMol-v2 searched each molecule's shapes, conformers and spins. It sought the path from random guesses with the bonds half made, and by drawing the free molecules together, and followed each saddle down on both sides. Isomers of one complex are taken to interconvert freely.", "structures": "The lowest few forms of each molecule and the lowest path's saddles were relaxed in ωB97X-D3(BJ), in def2-TZVP with def2-SVP on C and H. So were that path's intermediates, and the reactants' complex and the deepest one where the potential binds them by over 34 kJ/mol, in one whole spin. That functional also gave the harmonic vibrations (by finite differences), the dipoles, the Mayer bond orders and the Hirshfeld charges, whose free atoms are spherical, spin-restricted Hartree–Fock ones.", "energies": "Single points on those structures in def2-TZVPD, with no counterpoise correction. ωB97M-V is the main method, and each molecule has the spin that is lowest in it. Open shells are unrestricted, and so is a singlet saddle, pair's complex or molecule with a partly filled d shell, where ωB97X-D3(BJ) finds that lower. Those states were tested for stability only in that functional, from which the others start. The d⁰ molecules of Cr, Ru and Os were tested too, unless a doubt says otherwise, but are taken as open shells only where all four functionals prefer that by 8 kJ/mol or more, since exact exchange favours it. Other singlet molecules are restricted and untested. r²SCAN has no exact exchange, and usually puts barriers too low. Spin–orbit coupling is left out, but for the levels of free O, OH and halogen atoms, which are from separate first-order PBE0 runs in our DFT code.", "thermal_terms": "Ideal gases at 1 bar, of rigid rotors with unscaled harmonic vibrations, each in one conformer. The entropy of modes under about 100 cm⁻¹ is damped by Grimme's formula. All the methods share these terms.", "rates": "Transition-state theory from the free reactants over each saddle, with Eckart's tunnelling. That is in series with their meeting, as hard spheres 5 Å across, and with the products' parting, by detailed balance with such a meeting (or for a single product, with its falling apart at kT/h). They're forward rates, in the limit of high pressure, with any complex in a steady state. An error of 10 kJ/mol changes one eightfold at 300 °C. The shared entropies' error can be tenfold too, and isn't in the spread."}, "known_errors": ["Against measurements on small molecules, ωB97M-V missed three of our five marks. Its reaction enthalpies are off by 7 kJ/mol on average (8%) in 27 cases with no transition metal, which passed, and by 20 (24%) in 14 with one, which missed. Its 16 rates of abstraction are off threefold on average, which passed. Its 12 other rates are off twentyfold, and their changes between like cases by 106%, which missed. The worst are its only two of transition metals: Ti(NMe2)4 with NH3 is ten million times too slow, for no known reason, and Fe(CO)4 with H2, which changes spin, 20,000 times too fast. Its 20 activation energies are off by 7 kJ/mol (42%), which missed. In that order CCSD(T), which lacks that Ti case, is off by 6%, 16%, elevenfold, eightfold and 21%. Four more cases have no calculated rate. Nearly all the rates are of silanes and germanes, and none is of Mo, W, Ru, Rh or Ir, nor of an exchange between centres, a silylation, an addition to an oxo or a transfer of O.", "In 47 random cases with a rate, most of them small, a separate search from other random starts gave one over ten times higher in 1 (2%), by 300,000 times, and over ten times lower in 2.", "DFT refines only the potential's lowest saddle for a stage, unless that fails. "], "molecules": {"Ir(EtCp)(CO)2": {"spin": "singlet", "reacting_bonds": ["Ir–C 2.23 Å, order 0.39; summed over that group's 5 donor atoms, 1.79"], "charges_e": ["Ir +0.04"], "dipole_D": 3.84, "symmetry_number": 1}, "SiH4": {"spin": "singlet", "reacting_bonds": ["H–Si 1.48 Å, order 0.96"], "dipole_D": 0.0, "symmetry_number": 12}, "Ir(SiH3)(CO)2": {"spin": "singlet", "reacting_bonds": ["Ir–Si 2.30 Å, order 1.12"], "charges_e": ["Ir -0.03"], "dipole_D": 1.93, "symmetry_number": 1}, "EtCpH": {"spin": "singlet", "reacting_bonds": ["H–C 1.11 Å, order 0.92"], "dipole_D": 0.76, "symmetry_number": 1}}, "reaction_enthalpy_at_298_K_kJ_mol": {"ωB97M-V": 154.1, "PW6B95-D3(BJ)": 144.8, "PBE0-D3(BJ)": 142.9, "r²SCAN-D4": 137.8, "range": "16.3 kJ/mol, 11% of their mean size", "signs": "agree"}, "of_which_zero_point_kJ_mol": 5.1, "reaction_entropy_at_298_K_J_mol_K": 53.6, "ωB97M-V_reaction_free_energy_at_1_bar_kJ_mol": {"100 °C": 134.0, "200 °C": 128.5, "300 °C": 123.0, "400 °C": 117.6}, "paths": [{"whole_spin": "singlet", "tries": 176, "path": "The lowest found. A lower one may exist.", "stages": [{"saddle_between": "the reactants' complex and an intermediate that of the reacting bonds has only the old Ir–C and the new Ir–Si, by descents on the potential, whose saddle is like this one", "imaginary_mode_cm-1": "104i", "enthalpy_over_the_free_reactants_at_298_K_kJ_mol": {"ωB97M-V": 113.6, "PW6B95-D3(BJ)": 118.2, "PBE0-D3(BJ)": 106.0, "r²SCAN-D4": 106.5, "range": "12.2 kJ/mol, 11% of their mean size", "signs": "agree"}, "of_which_zero_point_kJ_mol": 1.4, "entropy_at_298_K_J_mol_K": -148.3, "parting": ["Ir–C 2.13 Å, order 0.46; summed over that group's 5 donor atoms, 1.67", "H–Si 1.55 Å, order 0.77"], "forming": ["Ir–Si 2.78 Å, order 0.25", "H–C 2.86 Å, order 0.00"], "other_bonds_between_the_two": ["Ir–H 1.88 Å, order 0.18"], "charge_on_the_first_reactants_atoms_e": 0.01, "structure_Å": "Ir 0.00 0.00 0.00; C -3.08 0.20 1.90; H -4.13 -0.05 2.11; H -3.02 0.61 0.88; H -2.78 1.00 2.60; C -2.18 -1.02 2.05; H -2.50 -1.81 1.34; H -2.31 -1.45 3.06; C -0.71 -0.76 1.86; C 0.07 0.39 2.22; H -0.37 1.30 2.64; C 1.45 -0.07 2.54; H 2.22 0.56 2.98; C 1.59 -1.33 2.06; H 2.49 -1.94 2.04; C 0.29 -1.70 1.41; H 0.05 -2.72 1.10; C -0.68 1.65 -0.65; O -1.14 2.65 -0.98; C -0.64 -0.97 -1.49; O -1.05 -1.61 -2.34; Si 2.54 -0.32 -1.07; H 3.92 -0.07 -0.58; H 1.78 0.59 -0.07; H 2.34 -1.79 -1.07; H 2.41 0.22 -2.44"}, {"saddle_between": "an intermediate that of the reacting bonds has only the old Ir–C and the new Ir–Si and the products' complex, by descents on the potential, whose saddle is like this one", "imaginary_mode_cm-1": "775i", "enthalpy_over_the_free_reactants_at_298_K_kJ_mol": {"ωB97M-V": 120.9, "PW6B95-D3(BJ)": 129.7, "PBE0-D3(BJ)": 108.5, "r²SCAN-D4": 106.4, "range": "23.3 kJ/mol, 20% of their mean size", "signs": "agree"}, "of_which_zero_point_kJ_mol": -0.5, "entropy_at_298_K_J_mol_K": -150.0, "parting": ["Ir–C 2.11 Å, order 0.50; summed over that group's 5 donor atoms, 1.29", "H–Si 2.79 Å, order 0.03"], "forming": ["Ir–Si 2.37 Å, order 0.90", "H–C 1.55 Å, order 0.40"], "other_bonds_between_the_two": ["Ir–H 1.69 Å, order 0.51", "C–Si 2.91 Å, order 0.12"], "charge_on_the_first_reactants_atoms_e": 0.08, "structure_Å": "Ir 0.00 0.00 0.00; C 1.89 -2.29 -2.11; H 2.19 -1.53 -2.85; H 2.29 -3.25 -2.45; H 0.79 -2.35 -2.12; C 2.41 -1.95 -0.72; H 2.08 -2.71 0.01; H 3.52 -2.00 -0.72; C 2.02 -0.59 -0.19; C 2.19 0.69 -0.90; H 2.26 0.74 -1.99; C 2.81 1.65 0.03; H 3.14 2.65 -0.25; C 2.62 1.15 1.28; H 2.85 1.67 2.22; C 2.00 -0.17 1.20; H 2.01 -0.88 2.03; C -1.29 1.15 0.81; O -2.06 1.85 1.29; C -0.75 -1.75 0.24; O -1.20 -2.79 0.37; Si -1.21 0.01 -2.04; H -1.85 -1.29 -2.40; H 0.80 1.34 -0.64; H -0.25 0.31 -3.15; H -2.28 1.04 -2.11"}], "lowest_complexes_found": [{"what": "the products' complex", "enthalpy_over_the_free_reactants_at_298_K_kJ_mol": {"ωB97M-V": -28.3, "PW6B95-D3(BJ)": -18.2, "PBE0-D3(BJ)": -37.6, "r²SCAN-D4": -25.8, "range": "19.4 kJ/mol, 71% of their mean size", "signs": "agree"}, "entropy_at_298_K_J_mol_K": -162.4, "parting": ["Ir–C 2.17 Å, order 0.64; summed over that group's 5 donor atoms, 2.06", "H–Si 2.97 Å, order 0.00"], "forming": ["Ir–Si 2.40 Å, order 0.80", "H–C 1.10 Å, order 0.95"], "charge_on_the_first_reactants_atoms_e": 0.11}, {"what": "an intermediate that of the reacting bonds has only the old Ir–C and the new Ir–Si", "enthalpy_over_the_free_reactants_at_298_K_kJ_mol": {"ωB97M-V": 15.9, "PW6B95-D3(BJ)": 21.0, "PBE0-D3(BJ)": 5.6, "r²SCAN-D4": -2.0, "range": "23.0 kJ/mol, 207% of their mean size", "signs": "too near zero to tell"}, "entropy_at_298_K_J_mol_K": -143.0, "parting": ["Ir–C 2.19 Å, order 0.54; summed over that group's 5 donor atoms, 1.12", "H–Si 2.55 Å, order 0.08"], "forming": ["Ir–Si 2.33 Å, order 0.94", "H–C 2.60 Å, order 0.00"], "other_bonds_between_the_two": ["Ir–H 1.62 Å, order 0.79"], "charge_on_the_first_reactants_atoms_e": 0.11}]}], "rates": {"°C": [100, 200, 300, 400], "log10_rate_constant_cm3_per_molecule_and_s": {"ωB97M-V": [-31.2, -27.5, -25.1, -23.3], "PW6B95-D3(BJ)": [-32.4, -28.5, -25.8, -24.0], "PBE0-D3(BJ)": [-29.6, -26.3, -24.1, -22.5], "r²SCAN-D4": [-29.5, -26.2, -24.0, -22.4], "range": [2.9, 2.3, 1.8, 1.6]}, "ωB97M-V_log10_chance_per_collision": [-21.8, -18.2, -15.8, -14.1], "ωB97M-V_limited_at_300_°C_by": "a saddle", "ωB97M-V_tunnelling_factor_at_the_highest_saddle": [1.0, 1.0, 1.0, 1.0]}, "run_times": ["search over shapes, conformers and spins, with the learned potential OrbMol-v2, 4 runs (5 to 21 atoms): 13 to 194 s each on 4 vCPUs (AMD EPYC, Intel Xeon).", "ωB97X-D3(BJ) relaxations and vibrations, and single points in four functionals, in PySCF, 2 runs (9 to 21 atoms): 778 to 3,504 s each on 8 vCPUs (AMD EPYC).", "ωB97X-D3(BJ) relaxations and vibrations, and single points in four functionals, in PySCF, 2 runs (5 to 17 atoms): 24 to 633 s each on 4 vCPUs (AMD EPYC).", "search for a reaction's path, with the learned potential OrbMol-v2, 2 runs (26 atoms): 1,776 to 2,158 s each on 16 vCPUs (AMD EPYC).", "ωB97X-D3(BJ) saddle search and vibrations, and single points in four functionals, in PySCF, 2 runs (26 atoms): 2,273 to 2,511 s each on 16 vCPUs (AMD EPYC).", "ωB97X-D3(BJ) relaxation of a complex, its vibrations, and single points in four functionals, in PySCF, 2 runs (26 atoms): 2,723 to 3,336 s each on 16 vCPUs (AMD EPYC, Intel Xeon)."]}